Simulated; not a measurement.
{"formula": "LaMg3Rh8", "space_group": "R3m", "property": "plasma frequency and Fermi velocity", "method": {"name": "r²SCAN", "program": "The DFT code and BoltzTraP2 26.3.1", "known_error": "In our tests on 28 metals, its plasma frequencies missed the measured ones by 13% in the median and were mostly too high, most of all in the magnets Fe and FeSn, at 1.7 and 2.6 times the measured."}, "notes": ["BoltzTraP2 interpolated the bands from 826 irreducible k-points. The sums over the Fermi surface are at 300 K, without spin–orbit coupling. The plasma frequency is Drude's, unscreened. All electrons are taken to have one mean free path λ, which isn't calculated. Correlations that make electrons heavier are left out."], "structure": {"cell": {"a": 5.204, "c": 25.673}, "sites": [["Mg", "3a", 0, 0, 0], ["Mg", "3a", 0, 0, 0.1163], ["Mg", "3a", 0, 0, 0.4829], ["La", "3a", 0, 0, 0.6127], ["Rh", "3a", 0, 0, 0.3008], ["Rh", "3a", 0, 0, 0.8], ["Rh", "9b", 0.165, 0.835, 0.386], ["Rh", "9b", 0.1674, 0.8326, 0.8809]], "relaxed_in": "r²SCAN", "starting_structure": "a guess, made by putting other elements into a known structure and scaling its cell"}, "values": {"plasma_frequency_eV": 4.34, "rms_fermi_velocity_1e5_m_per_s": 3.86, "resistivity_times_mean_free_path_1e-16_ohm_m2": 10.9, "lowest_plasma_frequency_eV": 4.04, "highest_plasma_frequency_eV": 4.48, "resistivity_times_mean_free_path_along_best_axis_1e-16_ohm_m2": 10.4, "resistivity_times_mean_free_path_along_worst_axis_1e-16_ohm_m2": 12.1}, "ground_state": {"method": "r²SCAN", "program": "dft", "energy_above_hull_meV_per_atom": 75, "magnetic_order": "none"}, "notes_on_the_results": {"notes": ["The plasma frequency is 4.48 eV in the ab plane and 4.04 along c, with a root mean square of 4.34. On their own k-mesh, these sums have 0.81 states per eV and atom at the Fermi level.", "The resistivity times λ is 10.4 × 10⁻¹⁶ Ω m² in the ab plane and 12.1 along c, with a harmonic mean of 10.9."]}, "run_times": {"this_property": ["r²SCAN single point with band energies (12 atoms, 256 k-points, bands at 48 k-points): 46 s on 4 vCPUs (Intel Xeon).", "r²SCAN single point with band energies, 6 runs (12 atoms, 256 k-points): from 15 s (bands at 132 k-points) to 42 s (bands at 826 k-points) on 16 vCPUs, summing to 2.8 min.", "BoltzTraP2, band interpolation and Boltzmann transport, 4 runs (12 atoms): from 5 s (11 bands, 48 irreducible k-points) to 12 s (11 bands, 826 irreducible k-points) on 4 vCPUs (AMD EPYC), summing to 30 s.", "Together these used 49 vCPU-minutes."]}}